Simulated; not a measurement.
{"formula": "BaSn4(PO4)6", "space_group": "R-3", "property": "dielectric response", "method": {"name": "r²SCAN perturbation theory, at 0 K", "program": "dft", "known_error": "In our tests against measurements, in r²SCAN, electronic permittivities of main-group and closed-shell compounds were typically 4% too high (65 crystals), and static ones under 20 were 4% off (85, mostly measured at room temperature)."}, "notes": ["The indices and the reflectance, at normal incidence, hold well below the gap and above the vibrations, and the polarisability is by Clausius and Mossotti's relation. A single permittivity is a mean over directions, and the single index and the reflectance follow from the mean electronic permittivity. The principal indices are listed lowest first, and the birefringence is their spread.", "Tensors have x along a and y in the plane of a and b, and a Born tensor is that of the atom at its site's listed position, with a row for each direction of the field. An element's sites are numbered in the structure's order.", "The listed frequencies are harmonic, at Γ and transverse, with each degenerate set given once. Stability away from Γ wasn't calculated.", "The values leave out spin–orbit coupling.", "The remaining notes are on the crystal's structure and ground state.", "The gap in r²SCAN is typically 20 to 30% too narrow, by our tests."], "structure": {"cell": {"a": 8.311, "c": 23.826}, "sites": [["Ba", "3a", 0, 0, 0], ["Sn", "6c", 0, 0, 0.1493], ["Sn", "6c", 0, 0, 0.3469], ["P", "18f", 0.002, 0.2904, 0.2506], ["O", "18f", 0.0224, 0.2112, 0.1953], ["O", "18f", 0.035, 0.8319, 0.0925], ["O", "18f", 0.0827, 0.859, 0.397], ["O", "18f", 0.0913, 0.8575, 0.7026]], "relaxed_in": "r²SCAN", "starting_structure": "a guess, made by putting other elements into another crystal's structure, and relaxing or resizing it with learned potentials"}, "values": {"static_permittivity": 7.1, "electronic_permittivity": 2.77, "ionic_permittivity": 4.32, "refractive_index": 1.67, "principal_refractive_indices": [1.657, 1.657, 1.681], "birefringence": 0.024, "reflectance_below_the_gap": 0.062, "electronic_polarisability_Å3_per_formula_unit": 42.1, "static_permittivity_tensor": [[7.2, 0, 0], [0, 7.2, 0], [0, 0, 6.89]], "electronic_permittivity_tensor": [[2.75, 0, 0], [0, 2.75, 0], [0, 0, 2.83]], "born_charges_e": [{"site": "Ba", "mean": 2.72, "tensor": [[2.48, 0.07, 0], [-0.07, 2.48, 0], [0, 0, 3.19]]}, {"site": "Sn1", "mean": 4.46, "tensor": [[4.16, 0.16, 0], [-0.16, 4.16, 0], [0, 0, 5.07]]}, {"site": "Sn2", "mean": 4.38, "tensor": [[4.47, 0.39, 0], [-0.39, 4.47, 0], [0, 0, 4.18]]}, {"site": "P", "mean": 3.77, "tensor": [[3.79, -0.58, 0.11], [0.32, 3.74, 0.44], [0.43, 0.11, 3.77]]}, {"site": "O1", "mean": -1.78, "tensor": [[-1.33, 0.49, 0.62], [0.41, -1.61, -0.94], [0.47, -0.77, -2.4]]}, {"site": "O2", "mean": -1.89, "tensor": [[-1.16, 0.53, 0.17], [0.49, -2.81, -0.38], [0.17, -0.49, -1.69]]}, {"site": "O3", "mean": -1.76, "tensor": [[-1.55, 0.82, -0.44], [0.63, -2.34, 0.68], [-0.42, 0.82, -1.39]]}, {"site": "O4", "mean": -1.74, "tensor": [[-1.39, 0.36, -0.25], [0.18, -1.92, 0.73], [-0.11, 0.74, -1.92]]}], "infrared_active_frequencies_cm-1": [59, 97, 118, 159, 160, 169, 177, 212, 218, 226, 255, 272, 293, 304, 351, 377, 393, 426, 436, 457, 540, 555, 575, 578, 614, 638, 973, 999, 1019, 1052, 1091, 1103, 1192, 1206], "permittivity_that_each_adds": [0.54, 0.05, 0.01, 0.05, 0.02, 0.31, 0.57, 0.06, 0.6, 0.34, 0.1, 0.0, 0.01, 0.1, 0.36, 0.28, 0.03, 0.02, 0.02, 0.01, 0.06, 0.0, 0.01, 0.03, 0.05, 0.04, 0.17, 0.04, 0.08, 0.07, 0.22, 0.02, 0.0, 0.06], "other_optical_frequencies_cm-1": [91, 111, 128, 140, 161, 165, 176, 195, 206, 214, 244, 276, 298, 317, 369, 381, 408, 430, 447, 451, 537, 558, 589, 593, 629, 657, 970, 1002, 1009, 1051, 1084, 1107, 1116, 1226], "highest_polar_longitudinal_frequency_cm-1": 1264}, "ground_state": {"method": "r²SCAN", "program": "dft", "energy_above_hull_meV_per_atom": 0, "magnetic_order": "none"}, "notes_on_the_results": {"notes": ["Of the 4.32 that the ions add to the mean permittivity, 0.60 comes from the vibration at 218 cm⁻¹ (kinetic energy 61% O and 30% Sn), 0.57 from that at 177 cm⁻¹ (78% O and 16% Sn) and 0.54 from that at 59 cm⁻¹ (78% Ba and 10% O). The polar vibrations' mean frequency, weighted by what each adds and taken over inverse squares, is 140 cm⁻¹.", "The lowest optical vibration's kinetic energy is 78% Ba and 10% O, and the highest one's 64% O and 36% P.", "The structure's symmetry forbids piezoelectricity."]}, "run_times": {"this_property": ["r²SCAN DFPT Γ-point phonons, permittivity and Born charges with their ground state (35 atoms, 25 k-points, further k-points of its own for the field's response): 2.6 min on 16 vCPUs (Intel Xeon)."]}}